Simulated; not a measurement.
{"material": "Fm-3m Ir(110) on Pnma YCuS₂(001)", "family": "metals on semiconductors and insulators", "design": {"substrate": "YCuS2", "film": "Ir", "fit": 1}, "method": "One abrupt interface between two stoichiometric slabs in vacuum, at 0 K, with the film strained to the substrate. Indices are on the axes of each space group's standard setting. Each crystal was relaxed beforehand in r²SCAN+rVV10 in VASP. The learned potential PET-MAD ranked its faces and endings, and with D3 chose the arrangement, and but for magnetic metals and some other magnets set the film's thinning and inner displacements and each slab's far face, which DFT holds as they are. r²SCAN+rVV10 in our DFT code (PAW, 480 eV, dipole correction) relaxed up to 6 Å on each side of the interface, and the same atoms of each slab alone, for up to three pairs of endings. The values are those of the pair with the highest work of separation less the cost of its two cuts, which is the potential's less what the bare slabs gain in DFT. Band edges are those of the unstrained bulk crystals in HSE06, plus any spin–orbit shift from r²SCAN in VASP, lined up by the atoms' potentials in each slab's middle, and followed to the interface along any field there.", "check_against_measurements": {"summary": "The barriers were compared with published measurements on 249 pairs, whatever face was measured and with a pair's two barriers related by its measured gap, and were 0.45 eV off for electrons and 0.53 for holes (root mean square), with the largest misses on wide gaps. Their differences between two substrates under one metal beat predicting none, though for electrons only narrowly without the gaps of over 5 eV, but those between two metals on one substrate didn't: they were 0.44 eV off against 0.38, though 70% of those measured at 0.2 eV or more had the right sign. The works were compared with those of 62 pairs, mostly from liquid drops on ceramics or glass and then raised by 28% (the median by which the solid metals' calculated surface energies exceed their liquids' measured surface tensions), and were 0.76 J/m² too high on average, most of all on nitrides, SiC and diamond, and their differences were worse than predicting none (1.04 against 0.54 J/m²). The dipole is unchecked. Where two metals' barriers were calculated to differ by 0.65 eV or more, the measured difference was typically a third of that, so a ranking of metals is the calculation's, and may not hold in real contacts. The 25 electron barriers that were calculated at 0.6 eV or less, with 1.5 eV or more for holes, were 0.5 eV too low on average. About a fifth of the library was added after this comparison: most of its magnets, ordered alloys and semimetals, every crystal of over 24 atoms, and those with Pr, Nd or a noble gas. Eleven electron barriers with those metals, seven of them Cr's, were then 0.77 eV off, or 0.43 without Cr on BN, which was 2.2 eV too low. Three more were stopped unfinished.", "properties": {"electron barrier": {"bar": "missed, with an error in a change of substrate of 0.63 eV, against a bar of 0.40 and 1.31 for predicting no change", "least_change_taken_as_resolved": "0.65 eV"}, "hole barrier": {"bar": "missed, with an error in a change of substrate of 0.80 eV, against a bar of 0.40 and 1.71 for predicting no change", "least_change_taken_as_resolved": "0.8 eV"}}, "failed": {"a barrier's change between two metals on one substrate": "an error of 0.44 eV, against a bar of 0.40 and 0.38 for predicting no change", "work of separation": "an error in a change of 1.04 J/m², against a bar of 0.45 and 0.54 for predicting no change"}}, "known_limit": "Against measurements of liquid metals on crystals with a gap, this method's works of separation did worse than predicting no change. They are those of ideal, clean faces, and can be many times the measured ones, above all on diamond, SiC and nitrides.", "warnings": ["Nothing tests how far the two crystals would react in time, or whether this interface could be grown. Other faces, endings or oxygen contents can give very different values."], "caution": "Some of these results are doubtful; see the notes after them.", "substrate": {"formula": "YCuS2", "space_group": "Pnma", "lattice_lengths_A": [13.398, 3.93, 6.229], "face": "(001)", "cells_in_the_ending": 1, "outer_planes_before_relaxing": "Cu, S₂ at 0.8 Å, Y₂ at 2.3 Å (the cut goes through a plane of S₄, and leaves it partly filled, with S₂)", "on_the_relaxed_bare_face": "each element's outermost atom lies at a depth of 0.0 Å for Cu, 0.3 Å for S and 1.8 Å for Y", "hse06_gap_eV": 2.65, "r2scan_rvv10_gap_without_spin_orbit_coupling_eV": 1.89, "spin_orbit_coupling_included": true, "bare_ionisation_energy_eV": 6.17, "bare_electron_affinity_eV": 3.51}, "film": {"formula": "Ir", "space_group": "Fm-3m", "lattice_lengths_A": [3.833, 3.833, 3.833], "face": "(110)", "cells_in_the_ending": 1, "outer_planes_before_relaxing": "Ir, Ir at 1.4 Å, Ir at 2.7 Å", "note": "The lattice lengths are the unstrained crystal's, and the bare levels the strained film's.", "bare_work_function_eV": 5.09}, "fit": "5 cells of Ir(110) on 1 of YCuS₂(001), with [001] along [010], in 52.7 Å² and 93 atoms; the film is strained by +2.5% and −1.1% in the plane and −0.4% along its normal", "values": {"electron_barrier_eV": 1.47, "hole_barrier_eV": 1.18, "work_of_separation_J_per_m2": 1.96, "shortest_distance_across_A": 2.21, "interface_dipole_eV": 0.11}, "standard_errors": {}, "definitions": {"electron_barrier_eV": "The substrate's conduction edge less the Fermi level.", "hole_barrier_eV": "The Fermi level less the substrate's valence edge.", "work_of_separation_J_per_m2": "The energy to part the interface into two relaxed slabs, with the film still strained.", "shortest_distance_across_A": "The shortest distance between an atom of the substrate and one of the film.", "interface_dipole_eV": "How far joining raises the film's levels against the substrate's, from where a common vacuum level puts them."}, "search": ["the learned potential PET-MAD, with D3's dispersion, relaxed 32 placings, and has a work of separation of 1.93 J/m² for this one", "YCuS₂ ends, before relaxing and in one cell of its face, in Cu, S₂ at 0.8 Å, Y₂ at 2.3 Å (the cut goes through a plane of S₄, and leaves it partly filled, with S₂)"], "other_endings": [], "bonding": "shortest distance across 2.21 Å (Ir–S, the film's atom first); contacts within 1.17 times their covalent radii and 0.7 Å of both atoms' shortest: Ir–S 9.5 per nm² at 2.21–2.85 Å, Ir–Cu 9.5 per nm² at 2.54–3.00 Å, Ir–Y 7.6 per nm² at 2.98–3.31 Å", "structure": {"cell_A": [[3.93, 0.0, 0.0], [0.0, 13.398, 0.0], [0.0, 0.0, 44.8]], "symbols": "Cu S S Y Y Cu S S S S Cu Y Y Cu S S S S Cu Y Y Cu S S S S Cu Y Y Cu S S S S Cu Y Y Cu S S S S Cu Y Y S S Cu Ir Ir Ir Ir Ir Ir Ir Ir Ir Ir Ir Ir Ir Ir Ir Ir Ir Ir Ir Ir Ir Ir Ir Ir Ir Ir Ir Ir Ir Ir Ir Ir Ir Ir Ir Ir Ir Ir Ir Ir Ir Ir Ir Ir Ir", "substrate_atoms": 48, "positions_from_the_learned_potential_A": [[2.94, 6.17, 7.13], [0.98, 7.31, 7.52], [2.94, 3.99, 7.43], [2.94, 8.26, 9.2], [0.98, 4.75, 8.94], [0.98, 0.52, 10.27], [0.98, 9.41, 10.56], [2.94, 6.09, 10.66], [2.95, 12.85, 10.64], [0.98, 2.71, 10.71], [0.98, 7.27, 11.46], [0.98, 11.58, 12.19], [2.95, 1.8, 12.28], [2.95, 6.09, 13.0], [2.95, 10.66, 13.72], [0.98, 0.51, 13.77], [0.98, 7.21, 13.8], [2.95, 3.96, 13.85], [2.95, 12.78, 14.58], [2.95, 8.49, 15.32], [0.98, 4.91, 15.37], [0.98, 0.62, 16.11], [0.98, 9.43, 16.83], [2.95, 6.18, 16.89], [2.95, 12.88, 16.91], [0.98, 2.73, 16.97], [0.98, 7.32, 17.69], [0.98, 11.6, 18.43], [2.95, 1.79, 18.49], [2.95, 6.08, 19.22], [2.95, 10.66, 19.95], [0.98, 0.51, 20.0], [0.98, 7.21, 20.03], [2.95, 3.96, 20.08], [2.95, 12.82, 20.72], [2.95, 8.47, 21.53], [0.98, 4.92, 21.6], [0.97, 0.73, 22.34], [0.98, 9.06, 23.14], [2.95, 6.03, 23.32], [2.94, 12.83, 23.05], [0.99, 2.86, 23.18], [0.98, 6.31, 24.79], [0.98, 11.42, 24.28], [2.95, 3.77, 24.97], [2.95, 9.9, 25.65], [0.98, 1.04, 25.32], [2.94, 13.39, 25.46], [0.98, 2.26, 37.67], [2.94, 3.6, 36.5], [0.98, 2.26, 35.09], [2.94, 3.6, 33.72], [0.97, 2.26, 32.41], [2.94, 3.6, 31.06], [0.98, 2.26, 29.7], [2.94, 3.63, 28.29], [0.98, 2.34, 27.09], [0.98, 4.94, 37.67], [2.94, 6.28, 36.5], [0.98, 4.94, 35.09], [2.94, 6.28, 33.72], [0.97, 4.94, 32.41], [2.94, 6.26, 31.06], [0.98, 4.94, 29.69], [2.94, 6.3, 28.29], [0.98, 4.97, 27.01], [0.98, 7.62, 37.67], [2.94, 8.96, 36.5], [0.98, 7.61, 35.09], [2.94, 8.95, 33.72], [0.97, 7.62, 32.41], [2.94, 8.95, 31.06], [0.98, 7.61, 29.72], [2.94, 8.95, 28.37], [0.98, 7.57, 27.08], [0.98, 10.3, 37.67], [2.94, 11.63, 36.5], [0.98, 10.29, 35.09], [2.94, 11.63, 33.72], [0.97, 10.29, 32.41], [2.94, 11.64, 31.06], [0.98, 10.3, 29.72], [2.94, 11.63, 28.35], [0.98, 10.24, 27.0], [0.98, 12.98, 37.67], [2.94, 0.92, 36.5], [0.98, 12.97, 35.09], [2.94, 0.92, 33.72], [0.97, 12.97, 32.41], [2.94, 0.92, 31.06], [0.98, 12.97, 29.7], [2.94, 0.91, 28.37], [0.98, 12.93, 27.05]], "relaxed_positions_A": [[2.94, 6.17, 7.13], [0.98, 7.31, 7.52], [2.94, 3.99, 7.43], [2.94, 8.26, 9.2], [0.98, 4.75, 8.94], [0.98, 0.52, 10.27], [0.98, 9.41, 10.56], [2.94, 6.09, 10.66], [2.95, 12.85, 10.64], [0.98, 2.71, 10.71], [0.98, 7.27, 11.46], [0.98, 11.58, 12.19], [2.95, 1.8, 12.28], [2.95, 6.09, 13.0], [2.95, 10.66, 13.72], [0.98, 0.51, 13.77], [0.98, 7.21, 13.8], [2.95, 3.96, 13.85], [2.95, 12.78, 14.58], [2.95, 8.49, 15.32], [0.98, 4.91, 15.37], [0.98, 0.62, 16.11], [0.98, 9.43, 16.83], [2.95, 6.18, 16.89], [2.95, 12.88, 16.91], [0.98, 2.73, 16.97], [0.98, 7.32, 17.69], [0.98, 11.6, 18.43], [2.95, 1.79, 18.49], [2.95, 6.08, 19.22], [2.95, 10.66, 19.95], [0.98, 0.51, 20.0], [0.98, 7.21, 20.03], [2.95, 3.96, 20.08], [2.95, 12.82, 20.72], [2.95, 8.46, 21.54], [0.98, 4.92, 21.59], [0.97, 0.71, 22.34], [0.98, 9.1, 23.13], [2.95, 6.06, 23.32], [2.94, 12.83, 23.05], [0.98, 2.87, 23.19], [0.98, 6.32, 24.78], [0.98, 11.43, 24.3], [2.94, 3.75, 25.0], [2.94, 9.86, 25.69], [0.98, 1.04, 25.31], [2.94, 13.4, 25.55], [0.98, 2.26, 37.68], [2.95, 3.6, 36.5], [0.98, 2.26, 35.1], [2.94, 3.6, 33.73], [0.98, 2.26, 32.42], [2.94, 3.61, 31.07], [0.98, 2.28, 29.72], [2.94, 3.62, 28.3], [0.98, 2.34, 27.11], [0.98, 4.94, 37.68], [2.95, 6.28, 36.5], [0.98, 4.94, 35.1], [2.94, 6.28, 33.73], [0.98, 4.94, 32.42], [2.94, 6.28, 31.07], [0.98, 4.95, 29.7], [2.94, 6.3, 28.33], [0.98, 4.99, 27.03], [0.98, 7.62, 37.68], [2.95, 8.96, 36.5], [0.98, 7.62, 35.1], [2.94, 8.96, 33.73], [0.98, 7.62, 32.42], [2.94, 8.96, 31.06], [0.98, 7.62, 29.73], [2.94, 8.94, 28.39], [0.98, 7.56, 27.08], [0.98, 10.3, 37.68], [2.95, 11.64, 36.5], [0.98, 10.3, 35.1], [2.94, 11.64, 33.73], [0.98, 10.3, 32.42], [2.94, 11.64, 31.06], [0.98, 10.3, 29.73], [2.94, 11.63, 28.36], [0.98, 10.24, 27.03], [0.98, 12.98, 37.68], [2.95, 0.92, 36.5], [0.98, 12.98, 35.1], [2.94, 0.92, 33.73], [0.98, 12.98, 32.42], [2.94, 0.93, 31.07], [0.98, 12.98, 29.72], [2.94, 0.92, 28.4], [0.98, 12.95, 27.09]], "largest_force_eV_per_A": 0.023}, "notes_on_the_results": {"warnings": ["YCuS₂'s bare levels, and so the dipole, are those of its partly filled plane, and may be far from a real surface's. So may the line-up, where the crystals hardly bond.", "The joined cell has rearranged, moving an atom of Y in YCuS₂ by 2.0 Å, and another search could end elsewhere.", "The crystals have begun to react or mix, and the values include that. These atoms have lost at least half of their shortest bonds to their own crystal, and are bonded to the other: 1 S of YCuS₂ (from Cu to Ir)."]}, "run_times": ["structure search with the learned potential PET-MAD and D3 (93 atoms): 137 s on 16 vCPUs (AMD EPYC).", "r²SCAN+rVV10 potentials and edges of a bulk crystal in our DFT code (16 atoms): 5 s on 16 vCPUs (AMD EPYC).", "HSE06 band edges of a bulk crystal in our DFT code (16 atoms): 10 s on 16 vCPUs (AMD EPYC).", "r²SCAN+rVV10 relaxation of a slab in our DFT code, 3 runs (45 to 93 atoms): 46 to 227 s each on 16 vCPUs (Intel Xeon).", "r²SCAN+rVV10 single point of a slab in our DFT code (93 atoms): 214 s on 60 vCPUs (Intel Xeon).", "r²SCAN+rVV10 single point of a slab in our DFT code, 2 runs (45 to 48 atoms): 79 to 104 s each on 16 vCPUs (Intel Xeon)."]}